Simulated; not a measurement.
{"formula": "VMn4Co10Si5", "space_group": "R-3m", "property": "magnetic ground state among collinear orders", "method": {"name": "r²SCAN", "program": "dft", "known_error": "On metals of V to Ni other than oxides and halides in our tests, it told rightly whether a magnet has a net moment or is an antiferromagnet in 82 of 96, made strong magnets' net moments 14% too large on average, and gave moments to 13 of 22 that have no magnetic order. Its competing phases and elements may have used any of our builds. Put on one zero, their energies agreed within 0.13 meV per atom in nine of ten, but about one magnetic run in fifty ended in another state."}, "notes": ["The moments are spins alone, and a site's is that within a sphere whose radius is about 0.4 of its atom's shortest bond.", "A label such as Mn1 counts that element's sites, in the structure's order.", "The polarisation is averaged over about 0.1 eV.", "r²SCAN can give a metal moments that are too large, or that the real one lacks, and can choose the wrong order."], "caution": "Some of these results are doubtful; see the notes after them.", "values": {"magnetic_order": "ferromagnetic", "kind_of_order_is_decided_in_this_method": true, "net_moment_μB_per_formula_unit": 23.0, "magnetisation_T": 1.22, "site_moments_μB": {"V": 0.21, "Mn1": 3.13, "Mn2": 3.18, "Co1": 1.12, "Co2": 1.11, "Co3": 1.19, "Co4": 1.1, "Co5": 1.1, "Si1": -0.07, "Si2": -0.06}, "spin_polarisation_at_fermi_level_percent": 100, "whole_band_gap_of_the_insulating_spin_eV": 0.96, "list_of_orders": [{"order": "parallel spins", "energy_meV_per_magnetic_atom": 0}, {"order": "spins opposed in none of the Co5–Mn2 pairs at 2.41 Å, none of the Co2–Mn1 pairs at 2.42 Å, none of the Co4–Mn2 pairs at 2.46 Å and all of the Co4–Co4 pairs at 2.77 Å", "energy_meV_per_magnetic_atom": 17.6}, {"order": "spins opposed in none of the Co5–Mn2 pairs at 2.41 Å, 1/4 of the Co2–Mn1 pairs at 2.42 Å, none of the Co4–Mn2 pairs at 2.46 Å and none of the Co4–Co4 pairs at 2.77 Å", "energy_meV_per_magnetic_atom": 43}, {"order": "spins opposed in all of the Co5–Mn2 pairs at 2.41 Å, none of the Co2–Mn1 pairs at 2.42 Å, none of the Co4–Mn2 pairs at 2.46 Å and none of the Co4–Co4 pairs at 2.77 Å", "energy_meV_per_magnetic_atom": 90}]}, "structure": {"cell": {"a": 3.961, "c": 48.437}, "sites": [["V", "3a", 0, 0, 0], ["Mn", "6c", 0, 0, 0.1999], ["Mn", "6c", 0, 0, 0.4002], ["Co", "6c", 0, 0, 0.0493], ["Co", "6c", 0, 0, 0.15], ["Co", "6c", 0, 0, 0.2501], ["Co", "6c", 0, 0, 0.3494], ["Co", "6c", 0, 0, 0.45], ["Si", "3b", 0, 0, 0.5], ["Si", "6c", 0, 0, 0.1004], ["Si", "6c", 0, 0, 0.2992]], "relaxed_in": "r²SCAN", "starting_structure": "a guess, made by putting other elements into another crystal's structure, and relaxing or resizing it with learned potentials"}, "ground_state": {"method": "r²SCAN", "program": "dft", "energy_above_hull_meV_per_atom": 0}, "notes_on_the_results": {"notes": ["By their coarse meshes of k-points, the list's energies can be several meV off.", "This is the lowest state found from 47 collinear starts. The list's distances and energies, per Mn or Co atom, are from rougher runs with fewer k-points, on the structure relaxed from parallel spins. With the two compared states relaxed and with the full k-points, the best other state lies 14.4 meV per Mn or Co atom higher. The list leaves out further states, from +60 up.", "It is a half-metal, with its gap in the minority spin."]}}